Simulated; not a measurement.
{"formula": "Ca5Bi3O12", "space_group": "P-62m", "property": "plasma frequency and Fermi velocity", "method": {"name": "r²SCAN", "program": "The DFT code and BoltzTraP2 26.3.1", "known_error": "In our tests on 28 metals, its plasma frequencies missed the measured ones by 13% in the median and were mostly too high, most of all in the magnets Fe and FeSn, at 1.7 and 2.6 times the measured."}, "notes": ["BoltzTraP2 interpolated the bands from 80 irreducible k-points. The sums over the Fermi surface are at 300 K, without spin–orbit coupling. The plasma frequency is Drude's, unscreened. All electrons are taken to have one mean free path λ, which isn't calculated. Correlations that make electrons heavier are left out."], "caution": "The crystal's structure or ground state is in some doubt; see the notes after the results.", "structure": {"cell": {"a": 9.691, "c": 3.401}, "sites": [["Ca", "2c", "1/3", "2/3", 0], ["Ca", "3f", 0.2857, 0, 0], ["Bi", "3g", 0.6618, 0, 0.5], ["O", "3f", 0.5239, 0, 0], ["O", "3f", 0.807, 0, 0], ["O", "6k", 0.1989, 0.4489, 0.5]], "relaxed_in": "r²SCAN", "starting_structure": "a guess, made by putting other elements into another crystal's structure, and relaxing or resizing it with learned potentials"}, "values": {"plasma_frequency_eV": 1.85, "rms_fermi_velocity_1e5_m_per_s": 3.74, "resistivity_times_mean_free_path_1e-16_ohm_m2": 57.8, "lowest_plasma_frequency_eV": 1.39, "highest_plasma_frequency_eV": 2.53, "resistivity_times_mean_free_path_along_best_axis_1e-16_ohm_m2": 35.9, "resistivity_times_mean_free_path_along_worst_axis_1e-16_ohm_m2": 83.2}, "ground_state": {"method": "r²SCAN", "program": "dft", "energy_above_hull_meV_per_atom": 7, "magnetic_order": "none"}, "notes_on_the_results": {"notes": ["The plasma frequency is 1.39 eV in the ab plane and 2.53 along c, with a root mean square of 1.85.", "The resistivity times λ is 83.2 × 10⁻¹⁶ Ω m² in the ab plane and 35.9 along c, with a harmonic mean of 57.8.", "The remaining notes are on the crystal's structure and ground state.", "By the formula's charges, its Bi has a partly filled s shell, so in the real crystal those ions may split into two valences and open a gap. In our tests BaBiO₃, SrBiO₃ and BiO₂ were metals with one Bi site, but had gaps in lower forms with two."]}, "run_times": {"this_property": ["r²SCAN single point with band energies, 3 runs (20 atoms, 192 k-points): from 15 s (bands at 40 k-points) to 35 s (bands at 320 k-points) on 16 vCPUs (AMD EPYC), summing to 70 s.", "BoltzTraP2, band interpolation and Boltzmann transport, 2 runs (20 atoms, 3 bands): 2 s (40 irreducible k-points) and 2 s (80 irreducible k-points) on 4 vCPUs (Intel Xeon).", "Together these used 19 vCPU-minutes."]}}